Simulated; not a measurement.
{"formula": "Na6MoN4", "space_group": "P6_3mc", "property": "Bader charges", "method": {"name": "r²SCAN, with Bader's analysis of the density", "program": "our DFT code", "known_error": "In our tests on over 100 crystals, our DFT code's and VASP's mean charges of an element differed by 0.01 e in the median, and by about 0.3 e at most, in perchlorates, where our DFT code's match a calculation with all the electrons."}, "notes": ["A Bader charge is not an oxidation state: in a salt it's usually smaller, and in an alloy it also counts how the atoms share the space.", "Our own script averages the atoms' charges, and gives any maximum of the density on a bond between two like atoms of a non-metal or metalloid to those atoms.", "The remaining notes are on the crystal's structure and ground state.", "The gap in r²SCAN is typically 20 to 30% too narrow, by our tests."], "caution": "The crystal's structure or ground state is in some doubt; see the notes after the results.", "values": {"mean_charges_e": {"Na": 0.82, "Mo": 2.01, "N": -1.73}, "mean_basin_volumes_Å3": {"Na": 9.4, "Mo": 11.7, "N": 23.0}}, "structure": {"cell": {"a": 7.799, "c": 6.075}, "sites": [["Na", "6c", 0.1415, 0.8585, 0], ["Na", "6c", 0.4602, 0.5398, 0.3111], ["Mo", "2b", "1/3", "2/3", 0.7163], ["N", "2b", "1/3", "2/3", 0.0233], ["N", "6c", 0.2011, 0.7989, 0.6146]], "relaxed_in": "r²SCAN", "starting_structure": "a guess, made by putting other elements into another crystal's structure, and relaxing or resizing it with learned potentials"}, "ground_state": {"method": "r²SCAN", "program": "our DFT code", "energy_above_hull_meV_per_atom": 0, "magnetic_order": "none"}, "notes_on_the_results": {"notes": ["The remaining notes are on the crystal's structure and ground state.", "Learned potentials relaxed some other structures of this formula and put them higher, and DFT didn't calculate them, so one may still be lower."]}, "run_times": {"this_property": ["Our DFT code, r²SCAN single point with Bader charges (22 atoms, 150 k-points): 34 s on 4 vCPUs (Intel Xeon)."]}}